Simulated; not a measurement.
{"material": "amorphous Si₆₉Al₃₁ oxynitride with 37% N", "family": "silicate, aluminate and oxynitride glasses", "design": {"Al": 31, "Mg": 0, "Sr": 0, "La": 0, "Y": 0, "Sc": 0, "Ta": 0, "Ti": 0, "nitrogen": 37}, "nominal_atomic_percent": {"Si": 26.98, "Al": 12.12, "O": 38.36, "N": 22.53}, "method": "One small cell of this glass, which a learned potential quenched from the melt. r²SCAN in the DFT code relaxed the atoms without spin, in a cell whose volume the potential had set, and HSE06 was run on the result. A gap lies between a cell's highest filled and lowest empty levels at Γ, so tail and defect states count. The formation energy is from the elements' crystals and O₂ and N₂ molecules, with no correction. The quench is many orders of magnitude faster than any real melt's, and the glass has no hydrogen or pores, so a deposited film may be denser or lighter. This composition may crystallise, unmix or lose nitrogen when it is really melted.", "check_against_measurements": "None of these values has been checked against measurements.", "atoms_in_the_cell": {"Al": 10, "N": 18, "O": 30, "Si": 21}, "shows_crystalline_order": false, "formation_energy_ev_per_atom": -2.219, "r2scan_gap_ev": 4.005, "hse06_gap_ev": 4.943, "relaxation": {"converged": true, "steps": 5, "energy_change_ev": -0.066, "largest_force_left_ev_per_angstrom": 0.062}, "structure_from_the_learned_potential": {"cubic_cell_side_angstrom": 9.867, "positions_angstrom": {"Al": [[2.424, 1.17, 4.617], [8.13, 0.207, 8.906], [8.316, 2.825, 0.343], [9.093, 1.091, 3.43], [2.658, 8.463, 3.846], [3.654, 0.099, 1.454], [6.015, 8.593, 4.221], [9.608, 5.639, 0.729], [9.298, 5.269, 7.917], [6.328, 7.862, 1.235]], "N": [[7.308, 1.866, 9.048], [8.468, 4.603, 9.597], [7.211, 7.889, 5.428], [2.053, 7.981, 0.713], [1.151, 5.028, 1.731], [8.776, 2.753, 4.25], [7.661, 5.867, 7.458], [3.268, 4.478, 7.055], [0.319, 4.165, 6.805], [3.742, 5.892, 1.762], [6.216, 6.71, 2.796], [2.448, 0.994, 0.426], [7.741, 1.769, 2.075], [3.065, 3.825, 9.802], [5.669, 4.243, 8.73], [1.494, 2.615, 5.245], [4.109, 5.103, 4.363], [5.89, 2.853, 3.989]], "O": [[8.981, 6.381, 2.463], [4.522, 1.816, 8.706], [3.805, 6.345, 9.022], [6.027, 2.313, 6.682], [5.274, 6.274, 6.359], [0.387, 5.04, 4.356], [7.474, 4.36, 2.395], [0.058, 7.791, 6.032], [0.049, 2.198, 0.285], [2.107, 2.192, 7.875], [8.908, 9.781, 4.658], [1.697, 8.514, 7.904], [3.309, 3.326, 2.6], [3.012, 0.184, 3.159], [6.654, 6.622, 0.063], [0.126, 6.705, 9.151], [6.605, 9.196, 2.645], [3.892, 2.189, 4.993], [7.465, 5.41, 4.773], [1.503, 7.27, 3.468], [0.495, 0.601, 2.361], [2.151, 9.35, 5.374], [4.293, 7.775, 3.907], [9.861, 9.507, 9.691], [8.386, 9.48, 7.33], [2.669, 6.925, 5.978], [5.105, 1.078, 1.437], [5.541, 0.204, 5.038], [4.567, 8.335, 0.989], [7.135, 9.354, 0.371]], "Si": [[3.797, 5.709, 5.971], [0.803, 0.884, 0.792], [8.575, 8.787, 5.88], [6.613, 0.595, 1.558], [5.522, 1.757, 5.279], [6.976, 5.385, 8.958], [1.006, 8.156, 9.334], [3.015, 2.169, 9.233], [7.419, 2.992, 3.278], [4.282, 3.467, 3.892], [0.102, 3.612, 5.118], [3.981, 4.746, 8.658], [4.602, 6.285, 3.174], [6.902, 6.352, 6.052], [7.541, 5.787, 3.189], [2.759, 4.464, 1.503], [0.702, 5.954, 3.1], [3.461, 7.131, 0.571], [1.863, 3.376, 6.798], [5.939, 2.531, 8.323], [1.605, 8.107, 6.365]]}}, "structure_relaxed_by_dft": {"cubic_cell_side_angstrom": 9.867, "positions_angstrom": {"Al": [[2.421, 1.17, 4.609], [8.121, 0.21, 8.877], [8.328, 2.817, 0.313], [9.085, 1.092, 3.432], [2.628, 8.461, 3.827], [3.668, 0.108, 1.435], [6.028, 8.573, 4.202], [9.598, 5.629, 0.743], [9.29, 5.266, 7.916], [6.348, 7.88, 1.237]], "N": [[7.303, 1.865, 9.034], [8.469, 4.598, 9.599], [7.213, 7.883, 5.43], [2.092, 8.005, 0.701], [1.146, 5.021, 1.74], [8.758, 2.736, 4.28], [7.655, 5.877, 7.473], [3.262, 4.475, 7.061], [0.314, 4.155, 6.819], [3.744, 5.899, 1.753], [6.211, 6.741, 2.836], [2.452, 1.018, 0.439], [7.759, 1.774, 2.075], [3.063, 3.837, 9.795], [5.675, 4.248, 8.728], [1.485, 2.612, 5.248], [4.1, 5.1, 4.359], [5.888, 2.849, 3.975]], "O": [[8.974, 6.367, 2.474], [4.511, 1.835, 8.685], [3.823, 6.352, 9.018], [6.032, 2.312, 6.671], [5.268, 6.265, 6.36], [0.367, 5.025, 4.366], [7.448, 4.367, 2.404], [0.061, 7.773, 6.014], [0.059, 2.197, 0.257], [2.079, 2.191, 7.89], [8.91, 9.79, 4.668], [1.682, 8.504, 7.903], [3.31, 3.333, 2.589], [3.014, 0.179, 3.151], [6.671, 6.62, 0.091], [0.133, 6.705, 9.175], [6.615, 9.199, 2.636], [3.897, 2.189, 4.989], [7.446, 5.385, 4.785], [1.475, 7.261, 3.479], [0.505, 0.634, 2.369], [2.144, 9.34, 5.361], [4.264, 7.776, 3.894], [0.014, 9.508, 9.712], [8.405, 9.454, 7.328], [2.662, 6.911, 5.99], [5.12, 1.089, 1.436], [5.569, 0.2, 5.015], [4.59, 8.344, 0.978], [7.154, 9.367, 0.369]], "Si": [[3.795, 5.7, 5.969], [0.809, 0.898, 0.801], [8.581, 8.777, 5.873], [6.623, 0.603, 1.561], [5.53, 1.747, 5.268], [6.977, 5.387, 8.974], [1.012, 8.157, 9.345], [3.011, 2.178, 9.229], [7.423, 2.996, 3.282], [4.279, 3.458, 3.884], [0.078, 3.601, 5.143], [3.995, 4.752, 8.656], [4.588, 6.288, 3.172], [6.901, 6.353, 6.063], [7.523, 5.783, 3.208], [2.76, 4.474, 1.495], [0.689, 5.935, 3.114], [3.493, 7.144, 0.56], [1.855, 3.369, 6.804], [5.94, 2.538, 8.31], [1.602, 8.1, 6.36]]}}, "run_times": ["a learned potential's quench at 7 K/ps in LAMMPS, 4 melts to a run, 4 runs (399 to 404 atoms): 3,600 to 4,144 s each on 4 vCPUs (AMD EPYC).", "a learned potential's quench of 6 small cells in LAMMPS (79 atoms): 227 s on 4 vCPUs (AMD EPYC).", "r²SCAN relaxation, 6 runs (77 to 79 atoms): 15 to 54 s each on 16 vCPUs (AMD EPYC, Intel Xeon).", "r²SCAN single point, 6 runs (77 to 79 atoms): 5 to 14 s each on 16 vCPUs (AMD EPYC, Intel Xeon).", "HSE06 single point, 6 runs (77 to 79 atoms): 11 to 26 s each on 16 vCPUs (AMD EPYC, Intel Xeon)."]}